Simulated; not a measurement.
{"formula": "Au(HF2)F4", "space_group": "C2", "property": "effective masses", "method": {"name": "r²SCAN+rVV10 without spin–orbit coupling or phonons, as the bare bands' conductivity masses, averaged over each edge's carriers at 300 K", "program": "The DFT code and BoltzTraP2 26.3.1"}, "notes": ["A carrier's mass is the harmonic mean over directions.", "The distance to the next band is the least at one k-point, among the states within 0.1 eV of the edge.", "Spin–orbit coupling on its heavy atoms can change the masses markedly.", "Values are capped at 50 mₑ. A heavier mass is only rough, and the interpolation's noise can make it far too light.", "Coordinates of k are in the reciprocal axes of the conventional cell.", "The remaining notes are on the crystal's structure and ground state.", "In our tests on compounds of Rh, Ir, Pd, Pt or Au with oxygen or a halogen, the gap in r²SCAN+rVV10 was typically 30 to 50% narrower than HSE06's, which may itself be too wide."], "caution": "Some of these results are doubtful; see the notes after them.", "structure": {"cell": {"a": 4.875, "b": 8.382, "c": 4.59, "beta": 96.66}, "sites": [["Au", "2a", 0, 0, 0], ["H", "2b", 0, 0.8367, 0.5], ["F", "4c", 0.1216, 0.8353, 0.7311], ["F", "4c", 0.1269, 0.1582, 0.7616], ["F", "4c", 0.157, 0.4975, 0.7551]], "relaxed_in": "r²SCAN+rVV10", "starting_structure": "a guess, made by putting other elements into another crystal's structure, and relaxing or resizing it with learned potentials"}, "values": {"electron_mass_mₑ": 4.5, "electron_masses_by_direction_mₑ": {"at 15° from c": 2.0, "along b": 7.2, "at 15° from the normal to the bc plane": 30}, "electron_density_of_states_mass_mₑ": 7.5, "effective_density_of_conduction_states_at_300_K_per_cm3": 5.2e+20, "conduction_bottom_at": "zone-boundary point k = (0, 1, 0.5)", "distance_to_the_next_conduction_band_eV": 0.57, "hole_mass_mₑ": 8.0, "hole_masses_by_direction_mₑ": {"at 3° from the normal to the bc plane": 3.4, "at 3° from c": 16, "along b": "over 50"}, "hole_density_of_states_mass_mₑ": 18, "effective_density_of_valence_states_at_300_K_per_cm3": 1.9e+21, "valence_top_at": "zone-boundary point k = (0.5, 0.5, 0)", "distance_to_the_next_valence_band_eV": 0.08}, "ground_state": {"method": "r²SCAN+rVV10", "program": "dft", "energy_above_hull_meV_per_atom": 0, "magnetic_order": "none"}, "notes_on_the_results": {"notes": ["Holes, whose edge lies at the zone-boundary point k = (0.5, 0.5, 0): 3.37 mₑ at 3° from the normal to the bc plane, 16.0 at 3° from c and 57 along b, with a harmonic mean of 7.96. Their density-of-states mass, with all bands and valleys, is 17.8 mₑ. At the edge's own wavevector, the next band lies 0.35 eV lower. Among the states within 0.1 eV of the edge, that vertical distance falls to about 0.08 eV.", "The gap of these bands, 1.94 eV, is well under HSE06's with spin–orbit coupling, 3.59, so their edges may be other states than the real ones, or have other shapes.", "The remaining notes are on the crystal's structure and ground state.", "The crystal's relaxation began in space group P1 with 8 atoms in the primitive cell, and ended within 0.03 Å of the higher symmetry of space group C2."], "on_the_method": {"known_error": "We have no test on bands as narrow as its electrons' and holes', whose masses depend strongly on the functional, and whose real carriers often hop as small polarons."}}, "run_times": {"this_property": ["r²SCAN+rVV10 single point with band energies, 4 runs (8 atoms, 120 k-points): from 5 s (bands at 322 k-points) to 12 s (bands at 320 k-points) on 16 vCPUs, summing to 32 s.", "r²SCAN+rVV10 single point with band energies (8 atoms, 120 k-points, bands at 27 k-points): 16 s on 4 vCPUs (Intel Xeon).", "BoltzTraP2, band interpolation and Boltzmann transport (8 atoms, 3 bands, 620 irreducible k-points): 21 s on 4 vCPUs (AMD EPYC).", "Together these used 11 vCPU-minutes."]}}